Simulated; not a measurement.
{"formula": "Fr2RbScAt6", "space_group": "Fm-3m", "property": "relaxed structure and formation energy", "method": {"name": "r²SCAN+rVV10", "program": "our DFT code", "known_error": "On compounds with a large volume per atom in our tests, it missed measured formation enthalpies by 0.06 eV per atom and volumes by 1.7% on average."}, "notes": ["A learned potential took the relaxation's first steps, and DFT finished it. No distortion of lower symmetry was looked for, except any that an order of spins or orbitals brings, so the crystal may be unstable against one.", "The values with spin–orbit coupling rest on a further run, with no atom moved. All the others leave it out. In our tests on six compounds, our DFT code and VASP differed by 0.01 eV per atom on average in the coupling's effect on the formation energy.", "The hull is built from a list of measured and predicted phases of these elements, in the same method. Most of those were relaxed by a learned potential and then loosely by DFT, which in a few left the potential's cell as it was.", "Our list of phases has no other structure of this formula, so none was compared.", "Nearly all the compounds of At and Fr from which the hull is built are copies of like elements' compounds, so a missing competing phase is likelier than usual.", "Spin–orbit coupling, left out unless a result names it, is strong in At. In our r²SCAN tests it raised four astatides' formation energies by 0.2 eV per At atom, lowered KAtF₄'s by as much, and narrowed the astatides' gaps by up to 0.9 eV.", "Astatine and francium have no stable isotopes, so this crystal is radioactive.", "The gap in r²SCAN+rVV10 is typically 20 to 30% too narrow, by our tests.", "With spin–orbit coupling a gap in r²SCAN+rVV10 is usually too narrow, so it needn't be nearer the real one than the gap without."], "structure": {"cell": {"a": 12.798}, "sites": [["Fr", "8c", 0.25, 0.25, 0.25], ["Rb", "4a", 0, 0, 0], ["Sc", "4b", 0.5, 0.5, 0.5], ["At", "24e", 0.269, 0, 0]], "relaxed_in": "r²SCAN+rVV10", "before_relaxation": {"source": "a guess, made by putting other elements into another crystal's structure, with its cell estimated from like compounds, by learned potentials and a fit to DFT's volumes", "space_group": "Fm-3m", "cell": {"a": 13.126}, "sites": [["Fr", "8c", 0.25, 0.25, 0.25], ["Rb", "4a", 0, 0, 0], ["Sc", "4b", 0.5, 0.5, 0.5], ["At", "24e", 0.2733, 0, 0]]}}, "values": {"formation_energy_eV_per_atom": -1.351, "energy_above_hull_meV_per_atom": 66, "band_gap_eV": 2.41, "gap_is_direct": false, "least_direct_gap_eV": 2.43, "density_g_per_cm3": 5.82, "volume_Å3_per_atom": 52.41, "magnetic_order": "none", "formation_energy_with_spin_orbit_eV_per_atom": -1.23, "band_gap_with_spin_orbit_eV": 1.93, "least_direct_gap_with_spin_orbit_eV": 1.96, "dimensions_of_bonding": 3, "is_polar": false, "nearest_neighbours_Å": {"Sc–At": 2.96, "Rb–At": 3.44, "Fr–At": 4.53}, "neighbours": {"Fr": "12 At at 4.53 Å [FrAt₁₂ cuboctahedron]", "Rb": "6 At at 3.44 Å [RbAt₆ octahedron]", "Sc": "6 At at 2.96 Å [ScAt₆ octahedron]", "At": "1 Sc at 2.96 Å, 1 Rb at 3.44 Å and 4 Fr at 4.53 Å"}, "lowest_mixture_of_other_formulas": [{"formula": "Fr3Sc2At9", "space_group": "P6_3/mmc", "share_of_atoms": 0.7, "formation_energy_eV_per_atom": -1.368, "structure_is_by_analogy": true}, {"formula": "RbAt", "space_group": "Pm-3m", "share_of_atoms": 0.2, "formation_energy_eV_per_atom": -1.516, "structure_is_by_analogy": true}, {"formula": "FrAt", "space_group": "Pm-3m", "share_of_atoms": 0.1, "formation_energy_eV_per_atom": -1.557, "structure_is_by_analogy": true}], "energy_above_that_mixture_meV_per_atom": 66}, "notes_on_the_results": {"notes": ["The formation energy is relative to bcc Fr (a calculated form, as the solid has never been made), bcc Rb, hcp Sc (ferromagnetic in r²SCAN+rVV10, unlike the real metal; the moments lower that metal by about 40 meV per Sc atom) and solid At₂ (a calculated form, as the solid has never been made).", "The relaxed crystal is itself among the listed phases, one built by analogy with a form of Cs₂RbScI₆.", "No moments survive from a start with parallel spins.", "The band gap is indirect, from Γ to X. The least direct gap lies at X."]}, "run_times": {"relaxation_and_ground_state": ["The learned potential PET-MAD, first guess at the structure, which DFT may not use (10 atoms): 16 s on 4 vCPUs (AMD EPYC).", "Our DFT code, r²SCAN+rVV10 single point, 2 runs (10 atoms, 16 k-points): 34 s and 76 s (spin-polarised) on 4 vCPUs (Intel Xeon).", "Our DFT code, r²SCAN+rVV10 relaxation (10 atoms, 16 k-points, 15 steps): 6.8 min on 4 vCPUs (Intel Xeon).", "Our DFT code, r²SCAN+rVV10 relaxation (10 atoms, 4×4×4 k-mesh, 2 steps): 11 s on 16 vCPUs (AMD EPYC).", "Our DFT code, r²SCAN+rVV10 single point with band energies, 2 runs (10 atoms, 16 k-points): 48 s (bands at 11 k-points) and 56 s (bands at 22 k-points) on 4 vCPUs (Intel Xeon).", "Our DFT code, r²SCAN+rVV10+SOC single point with band energies, 2 runs (10 atoms, 16 k-points): 76 s (bands at 8 k-points) and 4.3 min (with a search for the band edges over many further k-points) on 16 vCPUs (Intel Xeon).", "Together these used 2.2 vCPU-hours."]}}